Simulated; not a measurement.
{"material": "Fm-3m Al(100) on Pca2₁ Bi₂MoO₆(110)", "family": "metals on semiconductors and insulators", "design": {"substrate": "Bi2MoO6", "film": "Al", "fit": 1}, "method": "One abrupt interface between two stoichiometric slabs in vacuum, at 0 K, with the film strained to the substrate. Indices are on the axes of each space group's standard setting. Each crystal was relaxed beforehand in r²SCAN+rVV10 in VASP. The learned potential PET-MAD ranked its faces and endings, and with D3 chose the arrangement, and but for magnetic metals and some other magnets set the film's thinning and inner displacements and each slab's far face, which DFT holds as they are. r²SCAN+rVV10 in our DFT code (PAW, 480 eV, dipole correction) relaxed up to 6 Å on each side of the interface, and the same atoms of each slab alone, for up to three pairs of endings. The values are those of the pair with the highest work of separation less the cost of its two cuts, which is the potential's less what the bare slabs gain in DFT. Band edges are those of the unstrained bulk crystals in HSE06, plus any spin–orbit shift from r²SCAN in VASP, lined up by the atoms' potentials in each slab's middle, and followed to the interface along any field there.", "check_against_measurements": {"summary": "The barriers were compared with published measurements on 249 pairs, whatever face was measured and with a pair's two barriers related by its measured gap, and were 0.45 eV off for electrons and 0.53 for holes (root mean square), with the largest misses on wide gaps. Their differences between two substrates under one metal beat predicting none, though for electrons only narrowly without the gaps of over 5 eV, but those between two metals on one substrate didn't: they were 0.44 eV off against 0.38, though 70% of those measured at 0.2 eV or more had the right sign. The works were compared with those of 62 pairs, mostly from liquid drops on ceramics or glass and then raised by 28% (the median by which the solid metals' calculated surface energies exceed their liquids' measured surface tensions), and were 0.76 J/m² too high on average, most of all on nitrides, SiC and diamond, and their differences were worse than predicting none (1.04 against 0.54 J/m²). The dipole is unchecked. Where two metals' barriers were calculated to differ by 0.65 eV or more, the measured difference was typically a third of that, so a ranking of metals is the calculation's, and may not hold in real contacts. The 25 electron barriers that were calculated at 0.6 eV or less, with 1.5 eV or more for holes, were 0.5 eV too low on average. About a fifth of the library was added after this comparison: most of its magnets, ordered alloys and semimetals, every crystal of over 24 atoms, and those with Pr, Nd or a noble gas. Eleven electron barriers with those metals, seven of them Cr's, were then 0.77 eV off, or 0.43 without Cr on BN, which was 2.2 eV too low. Three more were stopped unfinished.", "properties": {"electron barrier": {"bar": "missed, with an error in a change of substrate of 0.63 eV, against a bar of 0.40 and 1.31 for predicting no change", "least_change_taken_as_resolved": "0.65 eV"}, "hole barrier": {"bar": "missed, with an error in a change of substrate of 0.80 eV, against a bar of 0.40 and 1.71 for predicting no change", "least_change_taken_as_resolved": "0.8 eV"}}, "failed": {"a barrier's change between two metals on one substrate": "an error of 0.44 eV, against a bar of 0.40 and 0.38 for predicting no change", "work of separation": "an error in a change of 1.04 J/m², against a bar of 0.45 and 0.54 for predicting no change"}}, "warnings": ["Only those faces of Bi₂MoO₆ that have small cells were tried, so it may have one of lower energy.", "Nothing tests how far the two crystals would react in time, or whether this interface could be grown. Other faces, endings or oxygen contents can give very different values."], "caution": "Some of these results are doubtful; see the notes after them.", "substrate": {"formula": "Bi2MoO6", "space_group": "Pca2_1", "lattice_lengths_A": [5.474, 16.184, 5.473], "face": "(110)", "cells_in_the_ending": 1, "outer_planes_before_relaxing": "Bi₂O₃, O₃ at 0.9 Å, Mo₂O₃ at 1.1 Å, Bi₂O₂ at 2.0 Å", "on_the_relaxed_bare_face": "each element's outermost atom lies at a depth of 0.0 Å for O, 0.7 Å for Bi and 1.3 Å for Mo", "hse06_gap_eV": 3.05, "r2scan_rvv10_gap_without_spin_orbit_coupling_eV": 2.25, "spin_orbit_coupling_included": true, "bare_ionisation_energy_eV": 7.1, "bare_electron_affinity_eV": 4.05}, "film": {"formula": "Al", "space_group": "Fm-3m", "lattice_lengths_A": [3.978, 3.978, 3.978], "face": "(100)", "cells_in_the_ending": 1, "outer_planes_before_relaxing": "Al, Al at 2.0 Å", "note": "The lattice lengths are the unstrained crystal's, and the bare levels the strained film's.", "bare_work_function_eV": 4.29}, "fit": "12 cells of Al(100) on 1 of Bi₂MoO₆(110), with [011] along [001], in 93.5 Å² and 216 atoms; the film is strained by +1.2% and −2.7% in the plane and +1.0% along its normal", "values": {"electron_barrier_eV": -0.0, "hole_barrier_eV": 3.05, "work_of_separation_J_per_m2": 1.72, "shortest_distance_across_A": 1.78, "interface_dipole_eV": 0.24}, "standard_errors": {"electron_barrier_eV": 0.2, "hole_barrier_eV": 0.2, "interface_dipole_eV": 0.2}, "definitions": {"electron_barrier_eV": "The substrate's conduction edge less the Fermi level.", "hole_barrier_eV": "The Fermi level less the substrate's valence edge.", "work_of_separation_J_per_m2": "The energy to part the interface into two relaxed slabs, with the film still strained.", "shortest_distance_across_A": "The shortest distance between an atom of the substrate and one of the film.", "interface_dipole_eV": "How far joining raises the film's levels against the substrate's, from where a common vacuum level puts them.", "standard_errors": "Rough allowances for tied endings, a field in a slab, charge in r²SCAN's bands or a semimetal's gap on the k-mesh. They aren't statistical, and leave out the method's own error."}, "search": ["the learned potential PET-MAD, with D3's dispersion, relaxed 32 placings of 2 pairs of endings, and has a work of separation of 1.63 J/m² for this one", "Bi₂MoO₆ ends, before relaxing and in one cell of its face, in Bi₂O₃, O₃ at 0.9 Å, Mo₂O₃ at 1.1 Å, Bi₂O₂ at 2.0 Å"], "other_endings": ["in the same DFT with Bi₂MoO₆ ending in O₂, Bi₂O at 0.7 Å, Mo₂O₅ at 1.6 Å, O at 1.9 Å (the cut goes through a plane of Bi₂O₃, and leaves it partly filled, with O₂), which ranks 0.65 J/m² behind: electron barrier 0.35 eV, hole barrier 2.70 eV, dipole +0.04 eV and work of separation 1.08 J/m², with a bare ionisation energy of 6.94 eV for Bi₂MoO₆ and Al–O nearest across (its joined cell's furthest atom, of O, moved 1.83 Å; less sure, for a rearranged joined cell)"], "bonding": "shortest distance across 1.78 Å (Al–O, the film's atom first); contacts within 1.17 times their covalent radii and 0.7 Å of both atoms' shortest: Al–O 13.9 per nm² at 1.78–1.98 Å, Al–Bi 4.3 per nm² at 2.76–3.01 Å", "structure": {"cell_A": [[5.473, 0.0, 0.0], [0.0, 17.085, 0.0], [0.0, 0.0, 46.08]], "symbols": "O Bi O O Bi O O O O Mo Mo O O Bi O Bi O O O O Bi O Bi O O Mo Mo O O O O Bi O O Bi O O Bi O O Bi O O O O Mo Mo O O Bi O Bi O O O O Bi O Bi O O Mo Mo O O O O Bi O O Bi O O Bi O O Bi O O O O Mo Mo O O Bi O Bi O O O O Bi O Bi O O Mo Mo O O O O Bi O O Bi O O Bi O O Bi O O O O Mo Mo O O Bi O Bi O O O O Bi O Bi O O Mo Mo O O O O Bi O O Bi O Al Al Al Al Al Al Al Al Al Al Al Al Al Al Al Al Al Al Al Al Al Al Al Al Al Al Al Al Al Al Al Al Al Al Al Al Al Al Al Al Al Al Al Al Al Al Al Al Al Al Al Al Al Al Al Al Al Al Al Al Al Al Al Al Al Al Al Al Al Al Al Al", "substrate_atoms": 144, "positions_from_the_learned_potential_A": [[3.95, 1.25, 7.12], [2.6, 7.65, 7.37], [0.7, 9.06, 6.77], [3.9, 10.59, 7.28], [2.86, 15.9, 7.43], [0.78, 16.94, 7.82], [4.26, 14.31, 8.07], [1.36, 6.09, 8.01], [1.61, 14.32, 8.16], [5.38, 1.45, 8.08], [5.33, 9.98, 8.04], [3.96, 6.14, 8.23], [0.59, 2.97, 7.58], [2.7, 4.42, 8.75], [0.62, 11.4, 8.83], [2.9, 12.71, 8.94], [1.98, 8.91, 9.03], [1.85, 1.68, 9.5], [4.66, 8.85, 9.28], [4.66, 1.55, 9.75], [0.11, 15.01, 9.61], [3.3, 16.39, 9.48], [5.4, 6.49, 9.83], [3.24, 7.25, 10.67], [1.55, 4.79, 10.53], [2.8, 0.76, 10.62], [2.84, 9.03, 10.65], [4.36, 13.39, 10.61], [4.23, 4.69, 10.56], [1.62, 13.36, 10.7], [3.43, 10.75, 10.72], [0.11, 11.79, 11.46], [1.58, 17.01, 11.58], [3.25, 2.13, 11.74], [5.46, 3.14, 11.64], [1.46, 9.11, 11.74], [4.28, 16.8, 12.1], [2.75, 5.55, 12.26], [0.51, 6.68, 12.35], [4.2, 8.82, 12.37], [2.81, 14.09, 12.46], [0.6, 14.98, 12.98], [4.35, 12.48, 13.21], [1.55, 3.98, 13.22], [1.61, 12.45, 13.29], [0.1, 16.74, 13.3], [0.1, 8.21, 13.31], [4.28, 3.95, 13.31], [0.51, 1.45, 13.47], [2.75, 2.34, 14.04], [0.6, 9.81, 14.12], [2.81, 10.82, 14.24], [2.03, 7.6, 14.25], [2.03, 16.65, 14.42], [4.77, 7.45, 14.7], [4.77, 16.5, 14.87], [0.08, 13.28, 14.87], [3.34, 14.29, 15.0], [0.02, 4.67, 15.07], [3.25, 5.56, 15.64], [1.55, 3.07, 15.8], [2.84, 15.89, 15.8], [2.84, 7.36, 15.81], [4.35, 11.65, 15.82], [4.28, 3.03, 15.89], [1.61, 11.63, 15.9], [3.34, 9.12, 16.14], [0.08, 10.01, 16.65], [1.47, 15.28, 16.74], [3.25, 0.34, 16.77], [0.02, 1.39, 16.85], [1.47, 7.28, 16.92], [4.2, 15.07, 17.38], [2.75, 3.87, 17.45], [0.51, 4.92, 17.53], [4.2, 7.06, 17.56], [2.81, 12.34, 17.64], [0.6, 13.22, 18.16], [4.35, 10.72, 18.4], [1.55, 2.23, 18.4], [1.61, 10.7, 18.47], [0.1, 14.98, 18.49], [0.1, 6.46, 18.49], [4.28, 2.2, 18.5], [0.51, 16.78, 18.65], [2.75, 0.59, 19.23], [0.6, 8.05, 19.3], [2.81, 9.07, 19.43], [2.03, 5.85, 19.43], [2.03, 14.9, 19.6], [4.77, 5.7, 19.88], [4.77, 14.74, 20.05], [0.08, 11.52, 20.06], [3.34, 12.54, 20.18], [0.02, 2.92, 20.26], [3.25, 3.81, 20.83], [1.55, 1.31, 20.98], [2.84, 14.14, 20.99], [2.84, 5.61, 21.0], [4.35, 9.9, 21.01], [4.28, 1.28, 21.08], [1.61, 9.87, 21.08], [3.34, 7.37, 21.32], [0.05, 8.18, 21.7], [1.46, 13.55, 22.0], [3.28, 15.67, 21.99], [5.43, 16.67, 21.96], [1.42, 5.43, 22.08], [4.21, 13.22, 22.49], [2.78, 2.15, 22.58], [0.55, 3.05, 23.09], [4.2, 5.45, 22.78], [2.84, 10.6, 22.72], [0.74, 11.41, 23.44], [4.46, 8.99, 23.56], [1.58, 0.49, 23.54], [1.73, 8.89, 23.7], [0.12, 13.19, 23.6], [0.12, 4.75, 23.68], [4.32, 0.42, 23.71], [0.37, 14.99, 23.93], [2.81, 15.99, 24.4], [1.06, 5.95, 24.64], [3.03, 7.37, 24.53], [2.35, 2.64, 25.33], [1.88, 13.21, 25.19], [4.65, 4.13, 25.17], [4.58, 12.8, 25.15], [0.28, 9.78, 25.15], [3.17, 10.6, 25.99], [0.28, 1.3, 25.21], [4.65, 2.33, 27.5], [1.41, 16.73, 26.03], [3.03, 12.45, 26.26], [3.44, 3.38, 26.5], [4.38, 8.28, 26.12], [4.06, 16.53, 26.45], [1.8, 8.14, 26.35], [3.69, 4.91, 27.87], [0.41, 6.49, 27.22], [1.76, 12.02, 27.81], [3.69, 13.6, 27.77], [0.22, 15.03, 26.68], [2.09, 2.95, 28.01], [3.32, 6.2, 39.31], [1.95, 7.63, 37.26], [3.32, 6.2, 35.24], [1.95, 7.62, 33.25], [3.27, 6.19, 31.17], [3.13, 9.13, 27.1], [3.32, 3.35, 39.31], [1.95, 4.78, 37.26], [3.32, 3.36, 35.24], [1.96, 4.76, 33.23], [3.32, 3.34, 31.18], [2.05, 4.61, 28.82], [3.32, 0.51, 39.31], [1.95, 1.93, 37.26], [3.32, 0.51, 35.24], [1.96, 1.93, 33.24], [3.37, 0.49, 31.25], [2.02, 1.64, 29.22], [3.32, 14.74, 39.31], [1.95, 16.17, 37.26], [3.32, 14.75, 35.24], [1.97, 16.16, 33.26], [3.26, 14.84, 31.08], [1.05, 16.15, 29.15], [3.32, 11.9, 39.31], [1.95, 13.32, 37.26], [3.32, 11.9, 35.24], [1.95, 13.33, 33.19], [3.27, 11.93, 31.11], [2.04, 13.49, 28.91], [3.32, 9.05, 39.31], [1.95, 10.48, 37.26], [3.32, 9.05, 35.24], [1.96, 10.51, 33.22], [3.26, 9.07, 31.25], [1.77, 10.61, 29.0], [0.58, 6.2, 39.31], [4.69, 7.63, 37.26], [0.58, 6.2, 35.24], [4.68, 7.63, 33.2], [0.64, 6.22, 31.24], [4.7, 7.66, 29.43], [0.58, 3.35, 39.31], [4.69, 4.78, 37.26], [0.58, 3.36, 35.24], [4.7, 4.8, 33.17], [0.64, 3.31, 31.17], [4.76, 4.77, 29.37], [0.58, 0.51, 39.31], [4.69, 1.93, 37.26], [0.58, 0.51, 35.24], [4.69, 1.96, 33.21], [0.61, 0.48, 31.34], [4.8, 1.73, 29.2], [0.58, 14.74, 39.31], [4.69, 16.17, 37.26], [0.58, 14.75, 35.24], [4.68, 16.15, 33.25], [0.55, 14.75, 31.32], [3.52, 16.62, 28.17], [0.58, 11.9, 39.31], [4.69, 13.32, 37.26], [0.58, 11.9, 35.24], [4.65, 13.3, 33.19], [0.57, 11.91, 31.17], [4.75, 13.45, 29.29], [0.58, 9.05, 39.31], [4.69, 10.48, 37.26], [0.58, 9.05, 35.24], [4.69, 10.47, 33.18], [0.62, 9.06, 31.19], [4.54, 10.34, 29.24]], "relaxed_positions_A": [[3.95, 1.25, 7.12], [2.6, 7.65, 7.37], [0.7, 9.06, 6.77], [3.9, 10.59, 7.28], [2.86, 15.9, 7.43], [0.78, 16.94, 7.82], [4.26, 14.31, 8.07], [1.36, 6.09, 8.01], [1.61, 14.32, 8.16], [5.38, 1.45, 8.08], [5.33, 9.98, 8.04], [3.96, 6.14, 8.23], [0.59, 2.97, 7.58], [2.7, 4.42, 8.75], [0.62, 11.4, 8.83], [2.9, 12.71, 8.94], [1.98, 8.91, 9.03], [1.85, 1.68, 9.5], [4.66, 8.85, 9.28], [4.66, 1.55, 9.75], [0.11, 15.01, 9.61], [3.3, 16.39, 9.48], [5.4, 6.49, 9.83], [3.24, 7.25, 10.67], [1.55, 4.79, 10.53], [2.8, 0.76, 10.62], [2.84, 9.03, 10.65], [4.36, 13.39, 10.61], [4.23, 4.69, 10.56], [1.62, 13.36, 10.7], [3.43, 10.75, 10.72], [0.11, 11.79, 11.46], [1.58, 17.01, 11.58], [3.25, 2.13, 11.74], [5.46, 3.14, 11.64], [1.46, 9.11, 11.74], [4.28, 16.8, 12.1], [2.75, 5.55, 12.26], [0.51, 6.68, 12.35], [4.2, 8.82, 12.37], [2.81, 14.09, 12.46], [0.6, 14.98, 12.98], [4.35, 12.48, 13.21], [1.55, 3.98, 13.22], [1.61, 12.45, 13.29], [0.1, 16.74, 13.3], [0.1, 8.21, 13.31], [4.28, 3.95, 13.31], [0.51, 1.45, 13.47], [2.75, 2.34, 14.04], [0.6, 9.81, 14.12], [2.81, 10.82, 14.24], [2.03, 7.6, 14.25], [2.03, 16.65, 14.42], [4.77, 7.45, 14.7], [4.77, 16.5, 14.87], [0.08, 13.28, 14.87], [3.34, 14.29, 15.0], [0.02, 4.67, 15.07], [3.25, 5.56, 15.64], [1.55, 3.07, 15.8], [2.84, 15.89, 15.8], [2.84, 7.36, 15.81], [4.35, 11.65, 15.82], [4.28, 3.03, 15.89], [1.61, 11.63, 15.9], [3.34, 9.12, 16.14], [0.08, 10.01, 16.65], [1.47, 15.28, 16.74], [3.25, 0.34, 16.77], [0.02, 1.39, 16.85], [1.47, 7.28, 16.92], [4.2, 15.07, 17.38], [2.75, 3.87, 17.45], [0.51, 4.92, 17.53], [4.2, 7.06, 17.56], [2.81, 12.34, 17.64], [0.6, 13.22, 18.16], [4.35, 10.72, 18.4], [1.55, 2.23, 18.4], [1.61, 10.7, 18.47], [0.1, 14.98, 18.49], [0.1, 6.46, 18.49], [4.28, 2.2, 18.5], [0.51, 16.78, 18.65], [2.75, 0.59, 19.23], [0.6, 8.05, 19.3], [2.81, 9.07, 19.43], [2.03, 5.85, 19.43], [2.03, 14.9, 19.6], [4.77, 5.7, 19.88], [4.77, 14.74, 20.05], [0.08, 11.52, 20.06], [3.34, 12.54, 20.18], [0.02, 2.92, 20.26], [3.25, 3.81, 20.83], [1.55, 1.31, 20.98], [2.84, 14.14, 20.99], [2.84, 5.61, 21.0], [4.35, 9.9, 21.01], [4.28, 1.28, 21.08], [1.61, 9.87, 21.08], [3.34, 7.37, 21.32], [0.07, 8.2, 21.76], [1.41, 13.6, 21.96], [3.25, 15.71, 21.96], [5.4, 16.63, 22.01], [1.41, 5.42, 22.07], [4.17, 13.29, 22.47], [2.79, 2.15, 22.57], [0.49, 3.04, 23.08], [4.21, 5.45, 22.76], [2.84, 10.57, 22.74], [0.76, 11.41, 23.32], [4.49, 8.93, 23.6], [1.55, 0.52, 23.51], [1.77, 8.83, 23.6], [0.13, 13.18, 23.54], [0.13, 4.78, 23.7], [4.28, 0.42, 23.73], [0.37, 15.03, 23.92], [2.73, 15.98, 24.39], [1.19, 5.81, 24.67], [3.09, 7.35, 24.59], [2.36, 2.65, 25.21], [1.86, 13.18, 25.11], [4.62, 4.16, 25.19], [4.55, 12.81, 25.06], [0.37, 9.7, 25.21], [3.41, 10.65, 26.02], [0.31, 1.44, 25.1], [4.54, 2.28, 27.38], [1.28, 16.79, 25.97], [3.03, 12.48, 26.21], [3.38, 3.41, 26.44], [4.54, 8.22, 26.17], [3.83, 16.3, 26.54], [1.93, 8.33, 26.19], [3.41, 4.86, 27.81], [1.31, 7.26, 28.58], [1.77, 11.94, 27.76], [3.62, 13.6, 27.79], [0.12, 15.05, 26.51], [1.93, 2.83, 27.87], [3.2, 6.24, 39.3], [1.84, 7.67, 37.26], [3.21, 6.24, 35.23], [1.83, 7.65, 33.23], [3.14, 6.18, 31.2], [3.29, 9.16, 27.03], [3.2, 3.39, 39.3], [1.84, 4.82, 37.26], [3.21, 3.4, 35.23], [1.83, 4.78, 33.2], [3.22, 3.35, 31.06], [1.88, 4.37, 28.83], [3.2, 0.55, 39.3], [1.84, 1.97, 37.26], [3.21, 0.55, 35.23], [1.86, 1.98, 33.19], [3.27, 0.5, 31.2], [1.92, 1.53, 29.09], [3.2, 14.78, 39.3], [1.84, 16.21, 37.26], [3.21, 14.78, 35.23], [1.87, 16.21, 33.25], [3.17, 14.87, 31.03], [0.81, 16.1, 29.1], [3.2, 11.94, 39.3], [1.84, 13.36, 37.26], [3.21, 11.94, 35.23], [1.85, 13.38, 33.2], [3.17, 12.01, 31.1], [1.98, 13.41, 28.88], [3.2, 9.09, 39.3], [1.84, 10.51, 37.26], [3.21, 9.09, 35.23], [1.82, 10.54, 33.23], [3.15, 9.13, 31.3], [1.7, 10.61, 29.02], [0.47, 6.24, 39.3], [4.57, 7.67, 37.26], [0.47, 6.24, 35.23], [4.56, 7.66, 33.21], [0.43, 6.25, 31.27], [4.17, 7.75, 29.34], [0.47, 3.39, 39.3], [4.57, 4.82, 37.26], [0.47, 3.4, 35.23], [4.56, 4.8, 33.18], [0.48, 3.36, 31.05], [4.65, 4.97, 29.16], [0.47, 0.55, 39.3], [4.57, 1.97, 37.26], [0.47, 0.55, 35.23], [4.59, 1.97, 33.18], [0.53, 0.53, 31.27], [4.67, 1.68, 29.09], [0.47, 14.78, 39.3], [4.57, 16.21, 37.26], [0.47, 14.78, 35.23], [4.59, 16.19, 33.24], [0.46, 14.79, 31.32], [3.42, 16.43, 28.28], [0.47, 11.94, 39.3], [4.57, 13.36, 37.26], [0.47, 11.94, 35.23], [4.55, 13.36, 33.18], [0.48, 11.94, 31.17], [4.73, 13.49, 29.25], [0.47, 9.09, 39.3], [4.57, 10.51, 37.26], [0.47, 9.09, 35.23], [4.58, 10.5, 33.2], [0.47, 9.09, 31.17], [4.47, 10.44, 29.29]], "largest_force_eV_per_A": 0.062}, "notes_on_the_results": {"known_limit": "Against measurements of liquid metals on crystals with a gap, this method's works of separation did worse than predicting no change. They are those of ideal, clean faces, and can be many times the measured ones, above all on diamond, SiC and nitrides. ", "warnings": ["The Fermi level has reached r²SCAN's own conduction band, whose carriers hold it back, so the barriers are less sure. The edges are read just behind the relaxed atoms.", "A negative barrier's size isn't reliable, since the edges were corrected after the charge had settled, and the k-mesh misses the band's extremum. It means that there is little or no barrier, and that the other is about the gap.", "The joined cell has rearranged, moving an atom of Bi in Bi₂MoO₆ by 2.1 Å and an atom of Al in Al by 3.0 Å, and another search could end elsewhere.", "The crystals have begun to react or mix, and the values include that. These atoms have lost at least half of their shortest bonds to their own crystal, and are bonded to the other: 1 Bi of Bi₂MoO₆ (from O to Al) and 1 Al of Al (from Al to O)."]}, "run_times": ["structure search with the learned potential PET-MAD and D3 (216 atoms): 876 s on 16 vCPUs (Intel Xeon).", "r²SCAN+rVV10 potentials and edges of a bulk crystal in our DFT code (36 atoms): 11 s on 16 vCPUs (AMD EPYC).", "HSE06 band edges of a bulk crystal in our DFT code (36 atoms): 47 s on 60 vCPUs (AMD EPYC).", "r²SCAN+rVV10 relaxation of a slab in our DFT code, 5 runs (72 to 216 atoms): 114 to 3,232 s each on 16 vCPUs (Intel Xeon).", "r²SCAN+rVV10 single point of a slab in our DFT code, 5 runs (72 to 216 atoms): 20 to 744 s each on 16 vCPUs (Intel Xeon)."]}